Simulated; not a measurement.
{"series": "Ordered monolayers: R–C≡CH → RCC* + ½ H₂; bare TiN(100); 3.20 molecules per nm²", "what_changes": "the tail", "about": "These values are gathered from the members' own records, and the series may have further members that aren't given here. A pair of members is compared in the methods that have both. The methods disagree on it if two put it in opposite orders, each by more than any stated margin, and it's otherwise too close to tell if one is within that margin. Signs are counted likewise. A percentage is null where the mean size is within the margin. Agreement between methods doesn't show that they're right.", "quantities": [{"quantity": "the energy of the equation, per molecule, in eV", "methods_and_checks": ["Plane-wave PAW DFT in VASP 6.6.1, at 0 K with no vibrations. rev-vdW-DF2 relaxed the structures, and r²SCAN+rVV10, optB88-vdW and BEEF-vdW are single points on those. These calculations missed our marks against measured monolayers, as their changes of work function are off by 69 to 87%, mostly too negative, and their energies are unchecked. A second, harder search of 55 random layers found a packing over 0.1 eV lower for 3 of them, by up to 0.3 eV (16%). It moved their changes of work function, which depend strongly on the packing, by about 0.14 eV (12%) on average, and by up to 1.6 eV."], "members": [{"member": "R = butyl", "rev-vdW-DF2": -0.67, "r²SCAN+rVV10": -0.88, "optB88-vdW": -0.91, "BEEF-vdW": -0.46}, {"member": "R = phenyl", "rev-vdW-DF2": -0.67, "r²SCAN+rVV10": -0.89, "optB88-vdW": -0.9, "BEEF-vdW": -0.45}, {"member": "R = octyl", "rev-vdW-DF2": -0.87, "r²SCAN+rVV10": -1.07, "optB88-vdW": -1.23, "BEEF-vdW": -0.76}, {"member": "R = 1H,1H,2H,2H-perfluorodecyl", "rev-vdW-DF2": -0.94, "r²SCAN+rVV10": -1.29, "optB88-vdW": -1.52, "BEEF-vdW": -1.12}, {"member": "R = dodecyl", "rev-vdW-DF2": -1.3, "r²SCAN+rVV10": -1.51, "optB88-vdW": -1.79, "BEEF-vdW": -0.9}, {"member": "R = octadecyl", "rev-vdW-DF2": -1.83, "r²SCAN+rVV10": -2.03, "optB88-vdW": -2.53, "BEEF-vdW": -1.33}], "agreement": {"margin": 0.1, "all methods": {"on_each_member's_sign": {"agree": 6, "disagree": 0}, "on_each_pair's_order": {"agree": 12, "disagree": 1, "too_close_to_tell": 2}}, "r²SCAN+rVV10 against rev-vdW-DF2": {"on_each_member's_sign": {"agree": 6, "disagree": 0}, "on_each_pair's_order": {"agree": 13, "disagree": 0, "too_close_to_tell": 2}, "mean_difference": -0.232, "mean_absolute_difference_as_percent_of_the_mean_size": 22.1, "mean_absolute_difference_in_changes_between_members_as_percent_of_their_mean_size": 10.4}, "optB88-vdW against rev-vdW-DF2": {"on_each_member's_sign": {"agree": 6, "disagree": 0}, "on_each_pair's_order": {"agree": 13, "disagree": 0, "too_close_to_tell": 2}, "mean_difference": -0.433, "mean_absolute_difference_as_percent_of_the_mean_size": 41.4, "mean_absolute_difference_in_changes_between_members_as_percent_of_their_mean_size": 45.1}, "BEEF-vdW against rev-vdW-DF2": {"on_each_member's_sign": {"agree": 6, "disagree": 0}, "on_each_pair's_order": {"agree": 12, "disagree": 1, "too_close_to_tell": 2}, "mean_difference": 0.21, "mean_absolute_difference_as_percent_of_the_mean_size": 25.8, "mean_absolute_difference_in_changes_between_members_as_percent_of_their_mean_size": 55.2}}}, {"quantity": "the change of work function, in eV", "methods_and_checks": ["Plane-wave PAW DFT in VASP 6.6.1, at 0 K with no vibrations. rev-vdW-DF2 relaxed the structures, and r²SCAN+rVV10, optB88-vdW and BEEF-vdW are single points on those. These calculations missed our marks against measured monolayers, as their changes of work function are off by 69 to 87%, mostly too negative, and their energies are unchecked. A second, harder search of 55 random layers found a packing over 0.1 eV lower for 3 of them, by up to 0.3 eV (16%). It moved their changes of work function, which depend strongly on the packing, by about 0.14 eV (12%) on average, and by up to 1.6 eV."], "members": [{"member": "R = butyl", "rev-vdW-DF2": 0.73, "r²SCAN+rVV10": 0.89, "optB88-vdW": 0.78, "BEEF-vdW": 0.87}, {"member": "R = phenyl", "rev-vdW-DF2": 0.93, "r²SCAN+rVV10": 1.1, "optB88-vdW": 0.97, "BEEF-vdW": 1.06}, {"member": "R = octyl", "rev-vdW-DF2": 0.77, "r²SCAN+rVV10": 0.93, "optB88-vdW": 0.82, "BEEF-vdW": 0.9}, {"member": "R = 1H,1H,2H,2H-perfluorodecyl", "rev-vdW-DF2": 2.24, "r²SCAN+rVV10": 2.41, "optB88-vdW": 2.3, "BEEF-vdW": 2.4}, {"member": "R = dodecyl", "rev-vdW-DF2": 0.72, "r²SCAN+rVV10": 0.87, "optB88-vdW": 0.76, "BEEF-vdW": 0.82}, {"member": "R = octadecyl", "rev-vdW-DF2": 0.73, "r²SCAN+rVV10": 0.88, "optB88-vdW": 0.76, "BEEF-vdW": 0.83}], "agreement": {"margin": 0.3, "all methods": {"on_each_member's_sign": {"agree": 6, "disagree": 0}, "on_each_pair's_order": {"agree": 5, "disagree": 0, "too_close_to_tell": 10}}, "r²SCAN+rVV10 against rev-vdW-DF2": {"on_each_member's_sign": {"agree": 6, "disagree": 0}, "on_each_pair's_order": {"agree": 5, "disagree": 0, "too_close_to_tell": 10}, "mean_difference": 0.16, "mean_absolute_difference_as_percent_of_the_mean_size": 15.7, "mean_absolute_difference_in_changes_between_members_as_percent_of_their_mean_size": 1.9}, "optB88-vdW against rev-vdW-DF2": {"on_each_member's_sign": {"agree": 6, "disagree": 0}, "on_each_pair's_order": {"agree": 5, "disagree": 0, "too_close_to_tell": 10}, "mean_difference": 0.045, "mean_absolute_difference_as_percent_of_the_mean_size": 4.4, "mean_absolute_difference_in_changes_between_members_as_percent_of_their_mean_size": 2.3}, "BEEF-vdW against rev-vdW-DF2": {"on_each_member's_sign": {"agree": 6, "disagree": 0}, "on_each_pair's_order": {"agree": 5, "disagree": 0, "too_close_to_tell": 10}, "mean_difference": 0.127, "mean_absolute_difference_as_percent_of_the_mean_size": 12.4, "mean_absolute_difference_in_changes_between_members_as_percent_of_their_mean_size": 5.1}}}]}